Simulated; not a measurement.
{"series": "Adsorption of ammonia and the primary amines, RNH2, on bare α-Al₂O₃(0001)", "what_changes": "the group R", "about": "These values are gathered from the members' own records, and the series may have further members that aren't given here. A pair of members is compared in the methods that have both. The methods disagree on it if two put it in opposite orders, each by more than any stated margin, and it's otherwise too close to tell if one is within that margin. Signs are counted likewise. A percentage is null where the mean size is within the margin. Agreement between methods doesn't show that they're right.", "quantities": [{"quantity": "adsorption energy, in eV", "methods_and_checks": ["Plane-wave PAW DFT, with one adsorbate in a periodic slab's cell. A learned potential proposed the poses, r²SCAN+rVV10 relaxed the best, and the other functionals took its lowest structure, which they relaxed again on metals and left as it was elsewhere, so another form may be lower in them. Each value is for the lowest structure found in which the adsorbate stays whole, counted from the clean slab and the free adsorbate, and is negative for binding. A member that reacted in every start, or in effect in its lowest structure, is missing. Reactions weren't searched for and no barrier was calculated, so a member with no remark on a lower product may be only metastable too. Members can also differ in their cell, as each one's coverage shows, and unlike surfaces in their slab's thickness and in how fully they're ended."], "members": [{"member": "NH3", "note": "0.7 per nm²; N bonded to the surface's Al at 1.97 Å", "r²SCAN+rVV10": -1.83, "rev-vdW-DF2": -1.68, "RPBE-D3": -1.58, "HSE06-D3": -1.84, "ωB97M-V": -1.78}, {"member": "MeNH2", "note": "0.7 per nm²; N bonded to the surface's Al at 1.96 Å", "r²SCAN+rVV10": -2.05, "rev-vdW-DF2": -1.89, "RPBE-D3": -1.81, "HSE06-D3": -2.08, "ωB97M-V": -2.02}, {"member": "EtNH2", "note": "0.7 per nm²; N bonded to the surface's Al at 1.97 Å", "r²SCAN+rVV10": -2.15, "rev-vdW-DF2": -1.98, "RPBE-D3": -1.95, "HSE06-D3": -2.21, "ωB97M-V": -2.14}, {"member": "tBuNH2", "note": "0.7 per nm²; N bonded to the surface's Al at 1.97 Å", "r²SCAN+rVV10": -2.23, "rev-vdW-DF2": -2.05, "RPBE-D3": -2.06, "HSE06-D3": -2.33, "ωB97M-V": -2.24}, {"member": "aniline", "note": "0.7 per nm²; N bonded to the surface's Al at 2.03 Å", "r²SCAN+rVV10": -2.25, "rev-vdW-DF2": -1.99, "RPBE-D3": -1.97, "HSE06-D3": -2.39, "ωB97M-V": -2.32}], "agreement": {"margin": 0.05, "all methods": {"on_each_member's_sign": {"agree": 5, "disagree": 0}, "on_each_pair's_order": {"agree": 8, "disagree": 1, "too_close_to_tell": 1}}, "rev-vdW-DF2 against r²SCAN+rVV10": {"on_each_member's_sign": {"agree": 5, "disagree": 0}, "on_each_pair's_order": {"agree": 8, "disagree": 0, "too_close_to_tell": 2}, "mean_difference": 0.184, "mean_absolute_difference_as_percent_of_the_mean_size": 8.8, "mean_absolute_difference_in_changes_between_members_as_percent_of_their_mean_size": 23.5}, "RPBE-D3 against r²SCAN+rVV10": {"on_each_member's_sign": {"agree": 5, "disagree": 0}, "on_each_pair's_order": {"agree": 8, "disagree": 0, "too_close_to_tell": 2}, "mean_difference": 0.228, "mean_absolute_difference_as_percent_of_the_mean_size": 10.8, "mean_absolute_difference_in_changes_between_members_as_percent_of_their_mean_size": 26.5}, "HSE06-D3 against r²SCAN+rVV10": {"on_each_member's_sign": {"agree": 5, "disagree": 0}, "on_each_pair's_order": {"agree": 9, "disagree": 0, "too_close_to_tell": 1}, "mean_difference": -0.068, "mean_absolute_difference_as_percent_of_the_mean_size": 3.2, "mean_absolute_difference_in_changes_between_members_as_percent_of_their_mean_size": 32.4}, "ωB97M-V against r²SCAN+rVV10": {"on_each_member's_sign": {"agree": 5, "disagree": 0}, "on_each_pair's_order": {"agree": 9, "disagree": 0, "too_close_to_tell": 1}, "mean_difference": 0.002, "mean_absolute_difference_as_percent_of_the_mean_size": 1.6, "mean_absolute_difference_in_changes_between_members_as_percent_of_their_mean_size": 27.5}}}]}